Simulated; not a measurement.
{"formula": "SrTiV2O8", "space_group": "C2/c", "property": "effective masses", "method": {"name": "r²SCAN without spin–orbit coupling or phonons, as the bare bands' conductivity masses, averaged over each edge's carriers at 300 K", "program": "The DFT code and BoltzTraP2 26.3.1", "known_error": "We have no test on bands as narrow as its holes', whose masses depend strongly on the functional, and whose real carriers often hop as small polarons, while in our tests the electrons' masses of 12 semiconductors were 8% off HSE06's."}, "notes": ["A carrier's mass is the harmonic mean over directions.", "The distance to the next band is the least at one k-point, among the states within 0.1 eV of the edge.", "Coordinates of k are in the reciprocal axes of the conventional cell.", "The remaining notes are on the crystal's structure and ground state.", "In our tests on thirteen oxides of pentavalent V, the gap in r²SCAN was from 13% narrower than the measured one to 30% wider, and more often wider."], "structure": {"cell": {"a": 16.464, "b": 5.579, "c": 8.578, "beta": 119.74}, "sites": [["Sr", "4e", 0, 0.6674, 0.25], ["Ti", "4c", 0.25, 0.25, 0], ["V", "8f", 0.1427, 0.2296, 0.2613], ["O", "8f", 0.0376, 0.2829, 0.0904], ["O", "8f", 0.1402, 0.0486, 0.8536], ["O", "8f", 0.1661, 0.4703, 0.4082], ["O", "8f", 0.2229, 0.2248, 0.1923]], "relaxed_in": "r²SCAN", "starting_structure": "a guess, made by putting other elements into another crystal's structure, and relaxing or resizing it with learned potentials"}, "values": {"electron_mass_mₑ": 1.3, "electron_masses_by_direction_mₑ": {"along b": 0.79, "at 2° from c": 1.2, "at 2° from the normal to the bc plane": 8.5}, "electron_density_of_states_mass_mₑ": 1.7, "effective_density_of_conduction_states_at_300_K_per_cm3": 5.6e+19, "conduction_bottom_at": "Γ", "distance_to_the_next_conduction_band_eV": 0.33, "hole_mass_mₑ": 3.6, "hole_masses_by_direction_mₑ": {"along b": 1.8, "at 4° from c": 4.1, "at 4° from the normal to the bc plane": 24}, "hole_density_of_states_mass_mₑ": 6.0, "effective_density_of_valence_states_at_300_K_per_cm3": 3.7e+20, "valence_top_at": "near k = (0.53, 0, 0.28)", "distance_to_the_next_valence_band_eV": 0.0}, "ground_state": {"method": "r²SCAN", "program": "dft", "energy_above_hull_meV_per_atom": 0, "magnetic_order": "none"}, "run_times": {"this_property": ["r²SCAN single point with band energies, 5 runs (24 atoms, 24 k-points): from 11 s (bands at 58 k-points) to 27 s (bands at 320 k-points) on 16 vCPUs (AMD EPYC), summing to 1.8 min.", "r²SCAN single point with band energies (24 atoms, 24 k-points, bands at 1 k-point): 10 s on 4 vCPUs (AMD EPYC).", "BoltzTraP2, band interpolation and Boltzmann transport (24 atoms, 10 bands, 511 irreducible k-points): 8 s on 4 vCPUs (Intel Xeon).", "Together these used 30 vCPU-minutes."]}}